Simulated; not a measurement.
{"formula": "CsTlTiSe3", "space_group": "C2/m", "property": "Bader charges", "method": {"name": "r²SCAN+rVV10, with Bader's analysis of the density", "program": "our DFT code", "known_error": "In our tests on over 100 crystals, our DFT code's and VASP's mean charges of an element differed by 0.01 e in the median, and by about 0.3 e at most, in perchlorates, where our DFT code's match a calculation with all the electrons."}, "notes": ["Sites are numbered by element in the order of the structure's list, and are given only where an element's atoms differ by 0.05 e or more.", "A Bader charge is not an oxidation state: in a salt it's usually smaller, and in an alloy it also counts how the atoms share the space.", "Our own script averages the atoms' charges, and gives any maximum of the density on a bond between two like atoms of a non-metal or metalloid to those atoms.", "The values leave out spin–orbit coupling.", "The remaining notes are on the crystal's structure and ground state.", "The gap in r²SCAN+rVV10 is typically 20 to 30% too narrow, by our tests."], "structure": {"cell": {"a": 13.742, "b": 7.158, "c": 10.118, "beta": 124.74}, "sites": [["Cs", "4i", 0.2011, 0, 0.8303], ["Tl", "4i", 0.3944, 0, 0.6069], ["Ti", "4i", 0.1175, 0, 0.1865], ["Se", "4g", 0, 0.2528, 0], ["Se", "4i", 0.1196, 0, 0.4187], ["Se", "4i", 0.313, 0, 0.2599]], "relaxed_in": "r²SCAN+rVV10", "starting_structure": "a guess, made by putting other elements into another crystal's structure, and relaxing or resizing it with learned potentials"}, "values": {"mean_charges_e": {"Cs": 0.81, "Tl": 0.55, "Ti": 1.66, "Se": -1.01}, "charges_of_unlike_sites_e": {"Se1": -1.03, "Se2": -0.98, "Se3": -1.01}, "mean_basin_volumes_Å3": {"Cs": 38.9, "Tl": 33.9, "Ti": 11.1, "Se": 40.2}}, "ground_state": {"method": "r²SCAN+rVV10", "program": "our DFT code", "energy_above_hull_meV_per_atom": 25, "magnetic_order": "none"}, "run_times": {"this_property": ["Our DFT code, r²SCAN+rVV10 single point with Bader charges (12 atoms, 108 k-points): 10 s on 16 vCPUs (AMD EPYC)."]}}